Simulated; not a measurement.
{"formula": "As10Te3", "space_group": "R-3m", "property": "plasma frequency and Fermi velocity", "method": {"name": "r²SCAN+rVV10", "program": "The DFT code and BoltzTraP2 26.3.1", "known_error": "In our tests on 28 metals, its plasma frequencies missed the measured ones by 13% in the median and were mostly too high, most of all in the magnets Fe and FeSn, at 1.7 and 2.6 times the measured."}, "notes": ["BoltzTraP2 interpolated the bands from 4070 irreducible k-points. The sums over the Fermi surface are at 300 K, without spin–orbit coupling. The plasma frequency is Drude's, unscreened. All electrons are taken to have one mean free path λ, which isn't calculated. Correlations that make electrons heavier are left out."], "structure": {"cell": {"a": 3.863, "c": 72.731}, "sites": [["As", "6c", 0, 0, 0.0876], ["As", "6c", 0, 0, 0.1517], ["As", "6c", 0, 0, 0.2285], ["As", "6c", 0, 0, 0.3069], ["As", "6c", 0, 0, 0.468], ["Te", "3a", 0, 0, 0], ["Te", "6c", 0, 0, 0.3825]], "relaxed_in": "r²SCAN+rVV10", "starting_structure": "a guess, made by putting other elements into another crystal's structure, and relaxing or resizing it with learned potentials"}, "values": {"plasma_frequency_eV": 1.59, "rms_fermi_velocity_1e5_m_per_s": 5.39, "resistivity_times_mean_free_path_1e-16_ohm_m2": 110, "lowest_plasma_frequency_eV": 1.36, "highest_plasma_frequency_eV": 1.7, "resistivity_times_mean_free_path_along_best_axis_1e-16_ohm_m2": 101, "resistivity_times_mean_free_path_along_worst_axis_1e-16_ohm_m2": 135}, "ground_state": {"method": "r²SCAN+rVV10", "program": "dft", "energy_above_hull_meV_per_atom": 42, "magnetic_order": "none"}, "notes_on_the_results": {"notes": ["The plasma frequency is 1.70 eV in the ab plane and 1.36 along c, with a root mean square of 1.59. On their own k-mesh, these sums have 0.080 states per eV and atom at the Fermi level.", "The resistivity times λ is 101 × 10⁻¹⁶ Ω m² in the ab plane and 135 along c, with a harmonic mean of 110."]}, "run_times": {"this_property": ["r²SCAN+rVV10 single point with band energies, 13 runs (13 atoms, 196 k-points): from 13 s (bands at 33 k-points) to 95 s (bands at 1,357 k-points) on 16 vCPUs (AMD EPYC), summing to 10 min.", "BoltzTraP2, band interpolation and Boltzmann transport, 5 runs (13 atoms, 6 bands): from 3 s (33 irreducible k-points) to 13 s (1,250 irreducible k-points) on 4 vCPUs, summing to 28 s.", "BoltzTraP2, band interpolation and Boltzmann transport (13 atoms, 6 bands, 4,070 irreducible k-points): 78 s on 32 vCPUs (AMD EPYC).", "Together these used 3.5 vCPU-hours."]}}